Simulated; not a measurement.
{"property": "local vibrational modes of a defect", "host": "wurtzite GaN", "formula": "GaN", "defect": "F on a site of N paired with a vacancy of Ga", "symbol": "F_N–v_Ga", "charge": "-1", "space_group_of_the_host": "P6_3mc", "series": ["Local modes of F on a site of N paired with another defect, in wurtzite GaN", "Local modes of F_N–v_Ga in wurtzite GaN, by charge", "Local modes of F_N–v_Ga(-1) across hosts"], "method": "Every value is calculated by DFT, and not measured, in the plane-wave PAW program VASP 6.6.1, and is in the meta-GGA r²SCAN unless it's under another method's name. The cell has 156 sites, on the lattice of r²SCAN in our DFT code, with one mean-value k-point, a cutoff of 500 eV and the PAW files F_GW_new, Ga_d_GW and N_GW_new. Its charge has a uniform background, and its forces no correction for that. Each run began with a rough one in PBEsol, from neutral atoms, whose mismatch in charge can set off a BRMIX warning there. The form and spin that it starts from were the lowest at this charge in HSE06, in a search of many sites, shapes and spins in our DFT code, on an earlier build, in which this charge is stable for some Fermi levels. That leaves out states whose carrier spreads into the host's bands. Such a search misses a lower form in about 4% of cases. r²SCAN relaxed that start, and moved the light atom (F#1) by ±0.02 Å along three axes. The other force constants began as the perfect supercell's in r²SCAN, with guessed springs for new bonds. Those that a local mode needs were then calculated, by further moves along it, until at least 95% of it lay along calculated moves. That analysis is by our own code. To compare methods, r²SCAN, the screened hybrid HSE06 and the GGAs PBEsol and RPBE were each set to relax the defect in a cell of 72 sites with one k-point, and to move one light atom there along its stiffest axis. All keep that one lattice. Each method's own would change its values. There is no dispersion term, spin–orbit coupling, temperature or zero-point expansion of the lattice.", "lab_check": "For modes of heavier atoms, r²SCAN passed a check against 45 measured lines in semiconductors, with none in an oxide. It found no mode for one. Its harmonic values of the rest were 2.0% off on average and 9% at worst, and its changes between defects in one host were 8% off, with the right sign in 269 of the 270 that were over 3%. HSE06 was about 2% off, and PBEsol and RPBE 3 to 4% too low. Over both H and heavier atoms, 45 isotope shifts were 4.6% off. Most of the measured lines were read in abstracts, reviews and tables, and no mode in a gap of the host's bands was among them.", "known_error": "Most defects' modes in such crystals differ by under 3% between this cell and a smaller one. But among those for which the smaller was given up, as here, they differed by up to 15%, and no cell larger than this one was tried. Harder PAW files at 950 eV changed 115 defects' modes by 0.5% on average and 7% at most. Moving every atom changed three defects' by at most 0.2%. A mode near a band's edge can count as local in one cell and not in another, and one can be missed if it's weakly localised, above all in a gap, or if it lies mostly on a displaced neighbour. Under 1,000 cm⁻¹ HSE06's values, which come from its forces, are now and then rough. ", "definitions": "A local mode here lies outside the perfect crystal's phonon bands (over 1% above their top, or in a gap and 2.5% clear of them), and has at least 30% of its kinetic energy on the light atoms and their neighbours. The defect's other atoms may have modes of their own, which are given apart, and only where they were calculated and lie over 2% above the bands. The point group is that of the atoms within about 3 Å of the defect, to 0.05 Å. Modes that it makes degenerate are given as one, at their mean, since the cell's shape and its k-points can split them, and can lower the point group too. Wavenumbers are harmonic unless they're called anharmonic, and are for each element's commonest isotope. Whether a mode shows in infrared absorption or Raman scattering isn't calculated. A light atom's force constants and own wavenumbers are with every other atom held, along its three principal axes, and aren't lines of a spectrum. Its quartiles are those of the wavenumbers among which its kinetic energy along that axis is shared once all atoms move. Inside the host's bands these are rough, since they rest mostly on the perfect crystal's force constants, and are no sharp lines. A small v is a vacancy.", "notes": ["A smaller cell, of 72 sites, was tried first and given up. A light atom's bond came out 1.0% off the search's."], "structure_in_r²SCAN": {"shape": "One F lies on a 4-fold site of N, with 3 Ga at 2.06 to 2.09 Å. A 4-fold site of Ga is empty, 2.21 Å from the F.", "point_group": "Cs", "atoms_Å": {"F#1": "0.000 0.000 0.000", "Ga#2": "1.519 1.143 0.794", "Ga#3": "-0.232 -1.889 0.792", "Ga#4": "-0.244 0.140 -2.073"}, "largest_force_left_eV/Å": 0.007}, "electrons_in_r²SCAN": {"net_spin_μB": 0, "least_gap_within_one_spin_at_the_k_point_eV": 2.11, "energies_of_other_net_spins_above_it_unrelaxed_with_72_sites_and_one_k_point_eV": {"2 μB": 2.6}}, "top_of_the_host's_phonon_bands_in_r²SCAN": "742 cm⁻¹, from the force constants of a perfect cell of 156 sites. Those lack the long-range field of the longest longitudinal optical waves, which may lie higher, or in a gap. Without that field a gap among the optical bands can also close, and a mode in it then isn't listed.", "local_modes": "In r²SCAN none was found about F#1, whose motion is shared among the host's own modes, or only weakly localised.", "light_atoms_in_r²SCAN": [{"atom": "F#1", "neighbours_Å": {"Ga#2": 2.06, "Ga#3": 2.062, "Ga#4": 2.092}, "principal_axes": [{"axis": "-0.52 -0.85 -0.05", "force_constant_eV/Å²": 6.58, "own_wavenumber_cm⁻¹": 307, "quartiles_cm⁻¹": [290, 300, 320]}, {"axis": "0.32 -0.25 0.91", "force_constant_eV/Å²": 5.99, "own_wavenumber_cm⁻¹": 293, "quartiles_cm⁻¹": [280, 280, 290]}, {"axis": "0.79 -0.46 -0.40", "force_constant_eV/Å²": 3.84, "own_wavenumber_cm⁻¹": 234, "quartiles_cm⁻¹": [200, 230, 260]}]}], "own_wavenumber_of_F#1_along_its_stiffest_axis": {"by_method_with_72_sites_and_one_k_point_cm⁻¹": {"r²SCAN": 307, "HSE06": 298, "PBEsol": 292, "RPBE": 305}, "methods'_range_as_%_of_their_mean": 4.9}, "bonds_by_method_with_72_sites_and_one_k_point_Å": {"mean from F#1 to Ga#2, Ga#3 and Ga#4": {"r²SCAN": 2.079, "HSE06": 2.089, "PBEsol": 2.088, "RPBE": 2.095}}, "host_crystal": {"primitive_cell_Å": ["3.1839 0.0000 0.0000", "-1.5920 2.7574 0.0000", "0.0000 0.0000 5.1846"], "supercell_matrices": {"156 sites": [[3, -1, 1], [-2, -3, 2], [1, -2, -2]], "72 sites": [[-2, 1, 1], [2, -1, 1], [3, 3, 1]]}}, "run_times": ["r²SCAN relaxation, force constants and local modes, in VASP, in the small cell (71 atoms): 1,447 s on 16 vCPUs (AMD EPYC).", "r²SCAN relaxation, force constants and local modes, in VASP, in the main cell (155 atoms): 3,284 s on 16 vCPUs (AMD EPYC).", "r²SCAN relaxation and displacements, in VASP, in the small cell (71 atoms): 1,122 s on 16 vCPUs (AMD EPYC).", "HSE06 relaxation and displacements, in VASP, in the small cell (71 atoms): 1,580 s on 32 vCPUs (Intel Xeon).", "PBEsol relaxation and displacements, in VASP, in the small cell (71 atoms): 300 s on 16 vCPUs (AMD EPYC).", "RPBE relaxation and displacements, in VASP, in the small cell (71 atoms): 296 s on 16 vCPUs (AMD EPYC).", "r²SCAN single point at another spin, in VASP, in the small cell (71 atoms): 399 s on 16 vCPUs (AMD EPYC)."]}